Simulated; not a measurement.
{"formula": "FrNa5As2", "space_group": "Immm", "property": "band gap", "method": {"name": "HSE06, without phonons or spin–orbit coupling, but for the values that name the coupling", "program": "dft", "known_error": "In our tests on 27 semiconductors to which it gave under 1 eV, HSE06 missed the measured gap by 0.2 eV on average."}, "notes": ["The change that spin–orbit coupling makes to the gap is from HSE06 made self-consistent with it.", "The remaining notes are on the crystal's structure and ground state.", "Nearly all the compounds of Fr from which the hull is built are copies of like elements' compounds, so a missing competing phase is likelier than usual."], "values": {"band_gap_eV": 0.33, "gap_type": "direct", "valence_top_at": "Γ", "conduction_bottom_at": "Γ", "least_direct_gap_eV": 0.33, "band_gap_with_spin_orbit_eV": 0.28, "least_direct_gap_with_spin_orbit_eV": 0.28}, "structure": {"cell": {"a": 5.026, "b": 8.798, "c": 11.909}, "sites": [["Fr", "2a", 0, 0, 0], ["Na", "2d", 0.5, 0, 0.5], ["Na", "8l", 0, 0.1769, 0.303], ["As", "4j", 0.5, 0, 0.2642]], "relaxed_in": "r²SCAN+rVV10", "starting_structure": "a guess, made by putting other elements into another crystal's structure, with its cell estimated from like compounds, by learned potentials and a fit to DFT's volumes"}, "ground_state": {"method": "r²SCAN+rVV10", "program": "dft", "energy_above_hull_meV_per_atom": 33, "band_gap_eV": 0.16, "band_gap_with_spin_orbit_eV": 0.12, "magnetic_order": "none"}, "notes_on_the_results": {"notes": ["The coupling changes the ground state's gap by at most a third, and on average narrows its direct gaps by under a third of the least one, so the bands are taken not to be inverted by it."]}, "run_times": {"this_property": ["HSE06 single point with band energies, 9 runs (8 atoms): from 10 s (24 k-points, bands at 1 k-point) to 44 s (81 k-points, bands at 4 k-points) on 16 vCPUs (Intel Xeon), summing to 4.0 min.", "HSE06+SOC single point with band energies, 3 runs (8 atoms, 45 k-points): from 5.3 min (bands at 1 k-point) to 13 min (bands at 4 k-points) on 32 vCPUs (Intel Xeon), summing to 28 min.", "Together these used 16 vCPU-hours."]}}